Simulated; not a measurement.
{"property": "energy of slip along a plane", "host": "GaP", "host_structure": "zinc-blende", "slip": "slip by 1/2[1 -1 0] on (1 1 1), in the shuffle set", "series": ["The slip by 1/2[1 -1 0] on (1 1 1), in the shuffle set in zinc-blende crystals", "Slip in zinc-blende GaP"], "definition": "It's the generalised stacking-fault energy: the excess over the perfect crystal, for each unit of area, as the crystal above a plane slips on that below. Its highest value is the unstable fault energy, and isn't a dislocation's Peierls barrier. On the straight path the atoms and the cell relax only along the normal. Its second half mirrors its first. On the free path they also relax sideways, at right angles to the vector. No atom relaxes along the vector, and the plane keeps its smallest cell, so a lower route may exist.", "method": "r²SCAN, with plane waves and PAW, in a leaning periodic cell of 14 atoms with no vacuum, and one slip plane in its 22 Å. The learned potential PET-MAD mapped 143 shifts, up to 1.4 Å to either side of the straight path. Its lowest route gave the free path's starts. The plane waves faded out smoothly about a cutoff of 360 eV, with Gaussian smearing of 0.05 eV, and energies are taken to zero width. It was relaxed on 7×7×1 k-points, and its energy is on 12×12×1. The DFT code's search for lower electronic states ran on each final structure, and included magnetic ones. HSE06, PBEsol and LDA repeated the highest points as single points on r²SCAN's structures, at 300, 300 and 300 eV. The structures were scaled by 0.998 for PBEsol and 0.989 for LDA, which brings the pure host to that functional's own volume. HSE06 took the coarser mesh, and its energies add r²SCAN's change from that to the finer one. There is no spin–orbit coupling, and no vibration or temperature. Neighbours are listed out to 2.88 Å, or to 1.22 times the nearest one's distance if that is more.", "known_errors": "The energy of slip hasn't been checked against measurements. Cells half as long again moved six curves' tops by 0.3% on average. A search on a wider grid, with about four times the points, found no lower unbroken path for any of 20 curves drawn at random.", "geometry_r2SCAN": {"vector_in_the_printed_cells_ang": [1.928, -3.339, 0.0], "its_length_ang": 3.855, "gap_between_the_atomic_planes_ang": 2.361}, "straight_path": {"highest_energy_mJ_per_m2": {"r2SCAN": 1587, "HSE06": 1580, "PBEsol": 1381, "LDA": 1435}, "agreement": "The methods agree on the sign. They span 206, or 14% of their mean size.", "its_share_of_the_vector": 0.5, "steepest_slope_r2SCAN_GPa": 13.79, "curve_r2SCAN": {"share_of_the_vector": [0.071, 0.143, 0.214, 0.286, 0.357, 0.429, 0.5], "energy_mJ_per_m2": [48.0, 193, 434, 762, 1136, 1459, 1587], "restoring_stress_GPa": [3.49, 7.03, 10.45, 13.15, 13.48, 8.94, 0.0], "expansion_along_the_normal_ang": [0.0, 0.0, -0.01, 0.0, 0.02, 0.05, 0.06], "gap_on_the_mesh_eV": [1.89, 1.7, 1.44, 1.14, 0.81, 0.56, 0.58], "shortest_distance_across_the_plane_ang": ["Ga–P 2.37", "Ga–P 2.39", "Ga–P 2.43", "Ga–P 2.51", "Ga–P 2.63", "Ga–P 2.79", "Ga–P 2.97"]}, "at_the_highest_point_r2SCAN": {"on_the_coarser_mesh_mJ_per_m2": 1608, "nearest_inequivalent_atoms": [{"element": "Ga", "height_ang": -4.34, "neighbours_ang": "3 P at 2.360, 1 P at 2.376", "bader_charge_e": 0.9}, {"element": "P", "height_ang": -1.96, "neighbours_ang": "4 Ga at 2.377", "bader_charge_e": -0.85}, {"element": "Ga", "height_ang": -1.13, "neighbours_ang": "3 P at 2.378", "bader_charge_e": 0.93}, {"element": "P", "height_ang": 1.13, "neighbours_ang": "3 Ga at 2.391", "bader_charge_e": -0.97}, {"element": "Ga", "height_ang": 2.0, "neighbours_ang": "1 P at 2.369, 3 P at 2.391", "bader_charge_e": 0.9}, {"element": "P", "height_ang": 4.37, "neighbours_ang": "3 Ga at 2.358, 1 Ga at 2.369", "bader_charge_e": -0.91}], "cell_ang": [[3.855, 0.0, 0.0], [1.928, 3.339, 0.0], [-0.964, -0.556, 22.095]], "atoms_ang": ["P 0.000 0.000 1.150", "Ga 1.928 1.113 1.933", "P 1.928 1.113 4.300", "Ga 3.855 2.226 5.086", "P 3.855 2.226 7.462", "Ga 0.000 0.000 8.298", "P 2.891 1.669 10.556", "Ga 4.819 2.782 11.429", "P 4.819 2.782 13.798", "Ga 0.964 0.556 14.577", "P 0.964 0.556 16.946", "Ga 2.891 1.669 17.729", "P 2.891 1.669 20.095", "Ga 4.819 2.782 20.879"]}}, "free_path": {"highest_energy_mJ_per_m2": {"r2SCAN": 1470, "HSE06": 1466, "PBEsol": 1263, "LDA": 1313}, "agreement": "The methods agree on the sign. They span 207, or 15% of their mean size.", "its_share_of_the_vector": 0.5, "curve_r2SCAN": {"share_of_the_vector": [0.071, 0.143, 0.214, 0.286, 0.357, 0.429, 0.5, 0.571, 0.643, 0.714, 0.786, 0.857, 0.929], "energy_mJ_per_m2": [47.9, 191, 427, 739, 1084, 1364, 1470, 1364, 1084, 739, 427, 191, 47.9], "restoring_stress_GPa": [3.48, 6.92, 10.1, 12.35, 12.09, 7.5, 0.0, -7.5, -12.09, -12.35, -10.1, -6.92, -3.48], "expansion_along_the_normal_ang": [0.0, 0.0, -0.01, -0.02, -0.02, -0.02, -0.02, -0.02, -0.02, -0.02, -0.01, 0.0, 0.0], "move_to_the_side_ang": [-0.02, -0.05, -0.11, -0.21, -0.32, -0.46, -0.52, -0.46, -0.32, -0.21, -0.11, -0.05, -0.02], "gap_on_the_mesh_eV": [1.89, 1.69, 1.4, 1.06, 0.73, 0.52, 0.57, 0.52, 0.73, 1.06, 1.4, 1.69, 1.89], "shortest_distance_across_the_plane_ang": ["Ga–P 2.37", "Ga–P 2.39", "Ga–P 2.43", "Ga–P 2.50", "Ga–P 2.61", "Ga–P 2.76", "Ga–P 2.94", "Ga–P 2.76", "Ga–P 2.61", "Ga–P 2.50", "Ga–P 2.43", "Ga–P 2.39", "Ga–P 2.37"]}, "at_the_highest_point_r2SCAN": {"on_the_coarser_mesh_mJ_per_m2": 1491, "nearest_inequivalent_atoms": [{"element": "Ga", "height_ang": -4.29, "neighbours_ang": "2 P at 2.359, 1 P at 2.364, 1 P at 2.373", "bader_charge_e": 0.9}, {"element": "P", "height_ang": -1.92, "neighbours_ang": "1 Ga at 2.335, 1 Ga at 2.373, 2 Ga at 2.395", "bader_charge_e": -0.86}, {"element": "Ga", "height_ang": -1.09, "neighbours_ang": "1 P at 2.335, 2 P at 2.395", "bader_charge_e": 0.94}, {"element": "P", "height_ang": 1.09, "neighbours_ang": "1 Ga at 2.358, 2 Ga at 2.415", "bader_charge_e": -0.98}, {"element": "Ga", "height_ang": 1.98, "neighbours_ang": "1 P at 2.358, 1 P at 2.365, 2 P at 2.415", "bader_charge_e": 0.9}, {"element": "P", "height_ang": 4.35, "neighbours_ang": "3 Ga at 2.358, 1 Ga at 2.365", "bader_charge_e": -0.91}], "cell_ang": [[3.855, 0.0, 0.0], [1.928, 3.339, 0.0], [-1.414, -0.816, 22.018]], "atoms_ang": ["P 0.141 0.081 1.193", "Ga 2.068 1.194 1.976", "P 2.084 1.203 4.342", "Ga 4.014 2.318 5.129", "P 3.869 2.234 7.496", "Ga -0.023 -0.013 8.324", "P 2.577 1.488 10.513", "Ga 4.469 2.580 11.400", "P 4.518 2.608 13.764", "Ga 0.662 0.382 14.544", "P 0.660 0.381 16.912", "Ga 2.587 1.494 17.696", "P 2.584 1.492 20.061", "Ga 4.512 2.605 20.845"]}}, "perfect_crystal_r2SCAN": {"space_group": "F-43m (216)", "unstrained_cell_to_which_the_indices_refer": {"a_ang": 5.452, "b_ang": 5.452, "c_ang": 5.452, "alpha": 90.0, "beta": 90.0, "gamma": 90.0}, "bulk_modulus_at_fixed_shape_and_sites_GPa": 88, "unstrained_gap_eV": 1.85, "atoms": [{"element": "P", "neighbours_ang": "4 Ga at 2.361", "bader_charge_e": -0.92}, {"element": "Ga", "neighbours_ang": "4 P at 2.361", "bader_charge_e": 0.92}]}, "run_times": ["r²SCAN relaxation of the perfect crystal, in the DFT code (2 atoms): 7 s on 8 vCPUs (AMD EPYC).", "a search of paths of slip on the learned potential PET-MAD (8 atoms): 24 s on 16 vCPUs (AMD EPYC).", "r²SCAN single points of the perfect crystal, in the DFT code (14 atoms): 30 s on 8 vCPUs (Intel Xeon).", "r²SCAN relaxations and single points along a slip, in the DFT code, 3 runs (14 atoms): 35 to 895 s each on 16 vCPUs (AMD EPYC, Intel Xeon).", "HSE06 single points on r²SCAN's structures, in the DFT code (14 atoms): 128 s on 16 vCPUs (Intel Xeon 6975P-C).", "PBEsol search for the perfect crystal's volume, in the DFT code (2 atoms): 5 s on 8 vCPUs (AMD EPYC).", "PBEsol single points on r²SCAN's structures, in the DFT code (14 atoms): 37 s on 16 vCPUs (AMD EPYC 9755).", "LDA search for the perfect crystal's volume, in the DFT code (2 atoms): 5 s on 8 vCPUs (AMD EPYC).", "LDA single points on r²SCAN's structures, in the DFT code (14 atoms): 43 s on 16 vCPUs (Intel Xeon)."]}